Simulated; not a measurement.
{"subject": "Diffusion of Nb along the Σ11 (113)[1-10] symmetric tilt boundary of Ir (fcc)", "series": ["Solutes and the host's own atoms diffusing along the Σ11 (113)[1-10] symmetric tilt boundary of Ir (fcc), in which the moving element changes", "Diffusion of Nb along grain boundaries of Ir (fcc), in which the boundary changes", "Diffusion of Nb along the Σ11 (113)[1-10] symmetric tilt boundary of metals, in which the host changes"], "method": "Plane-wave PAW r²SCAN, at a cutoff of 570 eV, with no spin–orbit coupling, zero-point energy, tunnelling or entropy. The periodic cell has 154 sites and one defect, 9.0 Å from its images. Its size is fixed, as are the atoms at its second boundary, 12.9 Å away. The perfect crystal's cell has 108 sites, and meshes that are about as dense. A learned potential proposed the defect's forms and the hops between them, some of several atoms at once, within about 4.5 Å of the boundary. An optimiser of ours then relaxed on r²SCAN's forces the forms that might be lowest, and the forms and saddles of the lowest routes, aiming at 0.03 eV/Å, on 4 k-points and with a Gaussian smearing of 0.25 eV. Those runs had no spin. It passed by those of the host's hops that the potential, corrected by the case's DFT results, put about 0.3 eV or more under their route's top. Hops in which atoms pass from site to site in a ring round the cell were left out. Each relaxed hop was traced from end to end, in steps that move no atom by more than about 1 Å, so a short one may have no points but its ends and its top. No frequencies were calculated. Each energy is a single point on 28 k-points, with a search for lower electronic states, extrapolated from a smearing of 0.15 eV. There the program solves a few k-points and interpolates to the rest, and the search's trials take a coarser mesh. The other methods are such single points on r²SCAN's deciding structures, on 28 k-points, scaled to their own volume of Ir: PBEsol (330 eV, lengths × 0.9959) and RPBE (330 eV, lengths × 1.011). Lengths, charges and moments are r²SCAN's. A route is a chain of hops that carries Nb on without end, at least partly along the named direction, and its migration barrier is its highest point over that defect's lowest form. A guest and its vacancy or extra atom travel together, within about half the cell's width, so routes on which they part are left out. Each activation energy counts from the lowest state in its own cell, so where the boundary binds the mover it can have a higher one than the crystal and still carry more. An activation energy adds the cost of forming that defect from the lowest state of Nb in the same cell, with the host's atoms taken from or given to the perfect crystal.", "known_errors": "In random cases without a gap, a second search, twice as hard and on another potential, changed the easiest direction's value by 0.03 eV on average (2% of the mean value), and by over 0.1 eV in 4 of 32, and the other direction's by 0.02 eV on average (1% of the mean value), and by over 0.1 eV in 3 of 32. In tests, mostly of metals' grain boundaries, a new search in a cell of about twice the area changed the easiest direction's value by 0.15 eV on average (8% of the mean value), and by over 0.1 eV in 7 of 12, and the other direction's by 0.13 eV on average (6% of the mean value), and by over 0.1 eV in 3 of 11. One ordered boundary or interface at 0 K isn't a real one, which is more disordered and has many routes.", "lab_check": "This sort missed its lab check, of activation energies in metals. Differences between guests in one metal were off by 0.41 eV, or 148% of their measured size. Differences between metals' self-diffusion were off by 0.50 eV, or 54% of their measured size. Most guests' measurements are of the triple product, which includes segregation, and were compared with the route's top over the guest in the perfect crystal. The median of three of our higher-energy boundaries stood for a polycrystal. Each was taken in its easiest direction, though a real polycrystal needs the harder ones too.", "clean_boundary": {"method": "r²SCAN", "crystal": "fcc", "sigma": 11, "disorientation_deg": 50.48, "energy_J_m2": 0.605, "excess_volume_A": 0.13, "work_of_separation_J_m2": 5.66, "roomiest_hole_radius_A": 2.08, "roomiest_hole_radius_in_the_bulk_A": 1.92, "repeat_in_coincidence_cells": 1, "found_by": "A search of 2,755 trials on interatomic potentials, ranked by the learned PET-MAD, varied the grains' slide, the boundary's number of atoms and its repeat, at the crystal's composition. r²SCAN relaxed the lowest candidates, and this is the lowest of those that ended soundly, or the simplest that ties with it."}, "in_the_perfect_crystal": [{"defect": "Nb on a site", "searched": {"PET-MAD": {"starts": 5, "forms": 1}, "r²SCAN": {"forms": 1}}, "forms": [{"form": "A", "Nb": {"neighbours_A": {"Ir": [2.72, 2.72, 2.72, 2.72, 2.72, 2.72, 2.72, 2.72, 2.72, 2.72, 2.72, 2.72]}, "next_atom_beyond_those_A": 3.84, "Voronoi_volume_A3": 14.2, "from_the_nearest_Ir_site_A": 0.0, "Bader_charge_e": 1.64}, "over_the_lowest_form_eV": {"r²SCAN": 0.0}}], "lowest_form_over_the_lowest_state_of_Nb_here_eV": {"r²SCAN": 0.0, "PBEsol": 0.0, "RPBE": 0.0}}, {"defect": "Nb in place of Ir, with one Ir vacancy", "searched": {"PET-MAD": {"starts": 20, "forms": 5, "paths": 14}, "r²SCAN": {"forms": 3, "paths": 2, "further_tops_looked_at": 2}}, "forms": [{"form": "A", "Nb": {"neighbours_A": {"Ir": [2.7, 2.7, 2.7, 2.7, 2.72, 2.72, 2.73, 2.74, 2.74, 2.74, 2.74, 2.78]}, "next_atom_beyond_those_A": 3.81, "Voronoi_volume_A3": 14.3, "from_the_nearest_Ir_site_A": 0.05, "Bader_charge_e": 1.65}, "emptiest_Ir_site_before_it_was_emptied": {"neighbours_A": {"Ir": [2.72, 2.72, 2.72, 2.72, 2.72, 2.72, 2.72, 2.72, 2.72, 2.72, 2.72, 2.72]}, "next_atom_beyond_those_A": 3.84, "Voronoi_volume_A3": 14.2}, "nearest_atom_to_that_site_now_A": 2.66, "Nb_to_that_A": 5.39, "over_the_lowest_form_eV": {"r²SCAN": 0.0}}, {"form": "B", "Nb": {"neighbours_A": {"Ir": [2.67, 2.67, 2.67, 2.67, 2.71, 2.71, 2.77, 2.77, 2.77, 2.77, 2.79]}, "next_atom_beyond_those_A": 3.73, "Voronoi_volume_A3": 15.5, "from_the_nearest_Ir_site_A": 0.1, "Bader_charge_e": 1.64}, "emptiest_Ir_site_before_it_was_emptied": {"neighbours_A": {"Ir": [2.72, 2.72, 2.72, 2.72, 2.72, 2.72, 2.72, 2.72, 2.72, 2.72, 2.72, 2.72]}, "next_atom_beyond_those_A": 3.84, "Voronoi_volume_A3": 14.2}, "nearest_atom_to_that_site_now_A": 2.62, "Nb_to_that_A": 2.62, "over_the_lowest_form_eV": {"r²SCAN": 0.23}}, {"form": "C", "Nb": {"neighbours_A": {"Ir": [2.72, 2.72, 2.72, 2.72, 2.72, 2.72, 2.72, 2.72, 2.72, 2.72, 2.74, 2.74]}, "next_atom_beyond_those_A": 3.84, "Voronoi_volume_A3": 14.3, "from_the_nearest_Ir_site_A": 0.0, "Bader_charge_e": 1.63}, "emptiest_Ir_site_before_it_was_emptied": {"neighbours_A": {"Ir": [2.72, 2.72, 2.72, 2.72, 2.72, 2.72, 2.72, 2.72, 2.72, 2.72, 2.72, 2.72]}, "next_atom_beyond_those_A": 3.84, "Voronoi_volume_A3": 14.2}, "nearest_atom_to_that_site_now_A": 2.67, "Nb_to_that_A": 4.71, "over_the_lowest_form_eV": {"r²SCAN": 0.23}}], "lowest_form_over_the_lowest_state_of_Nb_here_eV": {"r²SCAN": 1.54, "PBEsol": 1.79, "RPBE": 1.47}, "main_hops": [{"hop": 1, "between_forms": ["B", "B"], "atoms_that_move_A": [["Nb", 2.51]], "Nb_at_the_top": {"neighbours_A": {"Ir": [2.48, 2.48, 2.49, 2.49, 2.96, 2.96, 2.96, 2.96]}, "next_atom_beyond_those_A": 3.57, "Voronoi_volume_A3": 17.9, "Bader_charge_e": 1.65}, "top_over_its_two_ends_eV": {"r²SCAN": [2.2, 2.2]}, "top_over_the_lowest_form_eV": {"r²SCAN": 2.43}}, {"hop": 2, "between_forms": ["B", "C"], "atoms_that_move_A": [["Ir", 2.65]], "Ir_at_the_top": {"neighbours_A": {"Ir": [2.48, 2.49, 2.49, 2.51, 2.86, 2.91, 2.92, 2.97]}, "next_atom_beyond_those_A": 3.52, "Voronoi_volume_A3": 17.8, "Bader_charge_e": 0.06}, "top_over_its_two_ends_eV": {"r²SCAN": [2.59, 2.58]}, "top_over_the_lowest_form_eV": {"r²SCAN": 2.81}}], "lowest_route_in_any_direction": {"hops_in_a_repeat": 7, "repeat_A": 2.72, "highest_hop": 2, "migration_barrier_eV": {"r²SCAN": 2.81, "PBEsol": 2.93, "RPBE": 2.63}}}, {"defect": "Nb as an interstitial, or on a site beside an interstitial Ir atom", "not_calculated": "The learned potential put this defect's forms, and any routes that it found, over 1 eV above another's."}], "at_the_boundary": [{"defect": "Nb on a site", "searched": {"PET-MAD": {"starts": 20, "forms": 4}, "r²SCAN": {"forms": 4}}, "forms": [{"form": "A", "Nb": {"height_A": 0.0, "neighbours_A": {"Ir": [2.73, 2.74, 2.74, 2.74, 2.74, 2.74, 2.77, 2.77, 2.78, 2.79, 2.79, 2.79]}, "next_atom_beyond_those_A": 3.86, "Voronoi_volume_A3": 15.1, "from_the_nearest_Ir_site_A": 0.04, "Bader_charge_e": 1.64}, "over_the_lowest_form_eV": {"r²SCAN": 0.0}}, {"form": "B", "Nb": {"height_A": 2.32, "neighbours_A": {"Ir": [2.66, 2.66, 2.67, 2.72, 2.72, 2.74, 2.74, 2.75, 2.75, 2.76, 2.76, 2.77]}, "next_atom_beyond_those_A": 3.8, "Voronoi_volume_A3": 14.3, "from_the_nearest_Ir_site_A": 0.02, "Bader_charge_e": 1.63}, "over_the_lowest_form_eV": {"r²SCAN": 0.05}}], "lowest_form_over_the_lowest_state_of_Nb_here_eV": {"r²SCAN": 0.0, "PBEsol": 0.0, "RPBE": 0.0}}, {"defect": "Nb in place of Ir, with one Ir vacancy", "searched": {"PET-MAD": {"starts": 103, "forms": 78, "paths": 239}, "r²SCAN": {"forms": 14, "paths": 12, "further_tops_looked_at": 5}}, "forms": [{"form": "A", "Nb": {"height_A": 0.97, "neighbours_A": {"Ir": [2.68, 2.68, 2.7, 2.73, 2.73, 2.78, 2.78, 2.8, 2.88, 2.89]}, "next_atom_beyond_those_A": 3.5, "Voronoi_volume_A3": 17.5, "from_the_nearest_Ir_site_A": 0.32, "Bader_charge_e": 1.66}, "emptiest_Ir_site_before_it_was_emptied": {"height_A": 1.29, "neighbours_A": {"Ir": [2.58, 2.67, 2.67, 2.67, 2.67, 2.68, 2.72, 2.72, 2.76, 2.76, 2.8]}, "next_atom_beyond_those_A": 3.75, "Voronoi_volume_A3": 14.6}, "nearest_atom_to_that_site_now_A": 2.26, "Nb_to_that_A": 2.26, "over_the_lowest_form_eV": {"r²SCAN": 0.0}}, {"form": "B", "Nb": {"height_A": 1.25, "neighbours_A": {"Ir": [2.55, 2.67, 2.69, 2.69, 2.71, 2.73, 2.74, 2.76, 2.77, 2.8, 2.8]}, "next_atom_beyond_those_A": 3.68, "Voronoi_volume_A3": 14.9, "from_the_nearest_Ir_site_A": 0.06, "Bader_charge_e": 1.64}, "emptiest_Ir_site_before_it_was_emptied": {"height_A": 1.29, "neighbours_A": {"Ir": [2.58, 2.67, 2.67, 2.67, 2.67, 2.68, 2.72, 2.72, 2.76, 2.76, 2.8]}, "next_atom_beyond_those_A": 3.75, "Voronoi_volume_A3": 14.6}, "nearest_atom_to_that_site_now_A": 2.5, "Nb_to_that_A": 5.4, "over_the_lowest_form_eV": {"r²SCAN": 0.21}}, {"form": "C", "Nb": {"height_A": 1.26, "neighbours_A": {"Ir": [2.55, 2.62, 2.64, 2.67, 2.73, 2.73, 2.74, 2.79, 2.81, 2.83]}, "next_atom_beyond_those_A": 3.57, "Voronoi_volume_A3": 16.1, "from_the_nearest_Ir_site_A": 0.12, "Bader_charge_e": 1.64}, "emptiest_Ir_site_before_it_was_emptied": {"height_A": 1.29, "neighbours_A": {"Ir": [2.58, 2.67, 2.67, 2.67, 2.67, 2.68, 2.72, 2.72, 2.76, 2.76, 2.8]}, "next_atom_beyond_those_A": 3.75, "Voronoi_volume_A3": 14.6}, "nearest_atom_to_that_site_now_A": 2.49, "Nb_to_that_A": 2.61, "over_the_lowest_form_eV": {"r²SCAN": 0.32}}, {"form": "D", "Nb": {"height_A": 1.23, "neighbours_A": {"Ir": [2.55, 2.69, 2.69, 2.69, 2.7, 2.71, 2.72, 2.74, 2.77, 2.79, 2.8]}, "next_atom_beyond_those_A": 3.7, "Voronoi_volume_A3": 14.8, "from_the_nearest_Ir_site_A": 0.06, "Bader_charge_e": 1.63}, "emptiest_Ir_site_before_it_was_emptied": {"height_A": 1.29, "neighbours_A": {"Ir": [2.58, 2.67, 2.67, 2.67, 2.67, 2.68, 2.72, 2.72, 2.76, 2.76, 2.8]}, "next_atom_beyond_those_A": 3.75, "Voronoi_volume_A3": 14.6}, "nearest_atom_to_that_site_now_A": 2.5, "Nb_to_that_A": 5.99, "over_the_lowest_form_eV": {"r²SCAN": 0.34}}, {"form": "E", "Nb": {"height_A": 0.03, "neighbours_A": {"Ir": [2.67, 2.69, 2.72, 2.72, 2.73, 2.77, 2.77, 2.78, 2.79, 2.8, 2.8]}, "next_atom_beyond_those_A": 3.83, "Voronoi_volume_A3": 15.9, "from_the_nearest_Ir_site_A": 0.06, "Bader_charge_e": 1.63}, "emptiest_Ir_site_before_it_was_emptied": {"height_A": 1.29, "neighbours_A": {"Ir": [2.58, 2.67, 2.67, 2.67, 2.67, 2.68, 2.72, 2.72, 2.76, 2.76, 2.8]}, "next_atom_beyond_those_A": 3.75, "Voronoi_volume_A3": 14.6}, "nearest_atom_to_that_site_now_A": 2.52, "Nb_to_that_A": 2.72, "over_the_lowest_form_eV": {"r²SCAN": 0.4}}, {"form": "F", "Nb": {"height_A": 1.24, "neighbours_A": {"Ir": [2.55, 2.68, 2.68, 2.7, 2.71, 2.71, 2.72, 2.74, 2.77, 2.79, 2.81]}, "next_atom_beyond_those_A": 3.68, "Voronoi_volume_A3": 14.8, "from_the_nearest_Ir_site_A": 0.06, "Bader_charge_e": 1.63}, "emptiest_Ir_site_before_it_was_emptied": {"height_A": 0.0, "neighbours_A": {"Ir": [2.72, 2.72, 2.74, 2.74, 2.74, 2.74, 2.76, 2.76, 2.76, 2.76, 2.8, 2.8]}, "next_atom_beyond_those_A": 3.9, "Voronoi_volume_A3": 15.0}, "nearest_atom_to_that_site_now_A": 2.7, "Nb_to_that_A": 3.86, "over_the_lowest_form_eV": {"r²SCAN": 0.6}}, {"form": "G", "Nb": {"height_A": 1.2, "neighbours_A": {"Ir": [2.52, 2.66, 2.69, 2.7, 2.71, 2.73, 2.74, 2.75, 2.78, 2.83]}, "next_atom_beyond_those_A": 3.59, "Voronoi_volume_A3": 16.0, "from_the_nearest_Ir_site_A": 0.12, "Bader_charge_e": 1.63}, "emptiest_Ir_site_before_it_was_emptied": {"height_A": 0.0, "neighbours_A": {"Ir": [2.72, 2.72, 2.74, 2.74, 2.74, 2.74, 2.76, 2.76, 2.76, 2.76, 2.8, 2.8]}, "next_atom_beyond_those_A": 3.9, "Voronoi_volume_A3": 15.0}, "nearest_atom_to_that_site_now_A": 2.66, "Nb_to_that_A": 2.66, "over_the_lowest_form_eV": {"r²SCAN": 0.65}}, {"form": "H", "Nb": {"height_A": 1.22, "neighbours_A": {"Ir": [2.55, 2.68, 2.69, 2.7, 2.7, 2.71, 2.72, 2.73, 2.74, 2.78, 2.8]}, "next_atom_beyond_those_A": 3.71, "Voronoi_volume_A3": 14.7, "from_the_nearest_Ir_site_A": 0.08, "Bader_charge_e": 1.63}, "emptiest_Ir_site_before_it_was_emptied": {"height_A": 1.29, "neighbours_A": {"Ir": [2.58, 2.67, 2.67, 2.67, 2.67, 2.68, 2.72, 2.72, 2.76, 2.76, 2.8]}, "next_atom_beyond_those_A": 3.75, "Voronoi_volume_A3": 14.6}, "nearest_atom_to_that_site_now_A": 1.43, "Nb_to_that_A": 3.69, "host_atoms_well_off_their_sites": 1, "over_the_lowest_form_eV": {"r²SCAN": 1.41}}], "lowest_form_over_the_lowest_state_of_Nb_here_eV": {"r²SCAN": 1.23, "PBEsol": 1.46, "RPBE": 1.2}, "main_hops": [{"hop": 1, "between_forms": ["C", "C"], "atoms_that_move_A": [["Nb", 2.5]], "Nb_at_the_top": {"height_A": 1.03, "neighbours_A": {"Ir": [2.49, 2.55, 2.6, 2.61, 2.61, 2.85, 2.86, 3.1, 3.11]}, "next_atom_beyond_those_A": 3.56, "Voronoi_volume_A3": 17.6, "Bader_charge_e": 1.65}, "top_over_its_two_ends_eV": {"r²SCAN": [0.91, 0.91]}, "top_over_the_lowest_form_eV": {"r²SCAN": 1.23}}, {"hop": 2, "between_forms": ["C", "B"], "atoms_that_move_A": [["Ir", 2.64]], "Ir_at_the_top": {"height_A": 1.04, "neighbours_A": {"Ir": [2.48, 2.54, 2.57, 2.6, 2.69, 2.73, 2.92, 3.04]}, "next_atom_beyond_those_A": 3.3, "Voronoi_volume_A3": 17.3, "Bader_charge_e": 0.06}, "top_over_its_two_ends_eV": {"r²SCAN": [1.13, 1.23]}, "top_over_the_lowest_form_eV": {"r²SCAN": 1.44}}, {"hop": 3, "between_forms": ["A", "one that isn't listed"], "atoms_that_move_A": [["Ir", 2.65]], "Ir_at_the_top": {"height_A": 1.09, "neighbours_A": {"Ir": [2.49, 2.58, 2.61, 2.75, 2.8, 2.83], "Nb": [2.5]}, "next_atom_beyond_those_A": 3.16, "Voronoi_volume_A3": 17.3, "Bader_charge_e": -0.15}, "top_over_the_lowest_form_eV": {"r²SCAN": 1.49}}, {"hop": 4, "between_forms": ["H", "one that isn't listed"], "atoms_that_move_A": [["Ir", 1.4]], "Ir_at_the_top": {"height_A": 1.04, "neighbours_A": {"Ir": [2.48, 2.54, 2.57, 2.6, 2.69, 2.74, 2.91, 3.05]}, "next_atom_beyond_those_A": 3.29, "Voronoi_volume_A3": 17.3, "Bader_charge_e": 0.05}, "top_over_the_lowest_form_eV": {"r²SCAN": 1.52}}, {"hop": 5, "between_forms": ["D", "H"], "atoms_that_move_A": [["Ir", 1.43]], "Ir_at_the_top": {"height_A": 1.04, "neighbours_A": {"Ir": [2.48, 2.54, 2.57, 2.6, 2.68, 2.76, 2.92, 3.06]}, "next_atom_beyond_those_A": 3.27, "Voronoi_volume_A3": 17.3, "Bader_charge_e": 0.06}, "top_over_its_two_ends_eV": {"r²SCAN": [1.19, 0.12]}, "top_over_the_lowest_form_eV": {"r²SCAN": 1.53}}, {"hop": 6, "between_forms": ["E", "G"], "atoms_that_move_A": [["Nb", 2.61]], "Nb_at_the_top": {"height_A": 0.69, "neighbours_A": {"Ir": [2.43, 2.46, 2.49, 2.59, 2.86, 2.87, 2.89]}, "next_atom_beyond_those_A": 3.43, "Voronoi_volume_A3": 18.3, "Bader_charge_e": 1.63}, "top_over_its_two_ends_eV": {"r²SCAN": [2.12, 1.88]}, "top_over_the_lowest_form_eV": {"r²SCAN": 2.52}}, {"hop": 7, "between_forms": ["B", "one that isn't listed"], "atoms_that_move_A": [["Ir", 2.77]], "Ir_at_the_top": {"height_A": 0.72, "neighbours_A": {"Ir": [2.38, 2.48, 2.49]}, "next_atom_beyond_those_A": 2.82, "Voronoi_volume_A3": 18.6, "Bader_charge_e": 0.1}, "top_over_the_lowest_form_eV": {"r²SCAN": 2.54}}, {"hop": 8, "between_forms": ["one that isn't listed", "one that isn't listed"], "atoms_that_move_A": [["Ir", 2.74]], "Ir_at_the_top": {"height_A": 0.75, "neighbours_A": {"Ir": [2.41, 2.43, 2.47, 2.62, 2.79, 2.85, 2.85]}, "next_atom_beyond_those_A": 3.4, "Voronoi_volume_A3": 18.1, "Bader_charge_e": 0.07}, "top_over_the_lowest_form_eV": {"r²SCAN": 2.56}}, {"hop": 9, "between_forms": ["B", "F"], "atoms_that_move_A": [["Ir", 2.69]], "Ir_at_the_top": {"height_A": 0.77, "neighbours_A": {"Ir": [2.42, 2.43, 2.46, 2.62, 2.81, 2.84, 2.88]}, "next_atom_beyond_those_A": 3.4, "Voronoi_volume_A3": 18.1, "Bader_charge_e": 0.06}, "top_over_its_two_ends_eV": {"r²SCAN": [2.37, 1.98]}, "top_over_the_lowest_form_eV": {"r²SCAN": 2.58}}], "lowest_route_along_[1-10]": {"hops_in_a_repeat": 11, "repeat_A": {"[1-10]": 2.72, "[33-2]": 0.0}, "highest_hop": 5, "migration_barrier_eV": {"r²SCAN": 1.53, "PBEsol": 1.57, "RPBE": 1.38}}, "lowest_route_along_[33-2]": {"hops_in_a_repeat": 15, "repeat_A": {"[1-10]": 1.36, "[33-2]": 4.51}, "highest_hop": 9, "migration_barrier_eV": {"r²SCAN": 2.58, "PBEsol": 2.74, "RPBE": 2.36}}}, {"defect": "Nb as an interstitial, or on a site beside an interstitial Ir atom", "not_calculated": "The learned potential put this defect's forms, and any routes that it found, over 1 eV above another's."}], "result": {"in the perfect crystal": {"carried_in_r²SCAN_by": "Nb in place of Ir, with one Ir vacancy", "activation_energy_eV": {"r²SCAN": 4.36, "PBEsol": 4.72, "RPBE": 4.1}}, "along [1-10]": {"carried_in_r²SCAN_by": "Nb in place of Ir, with one Ir vacancy", "activation_energy_eV": {"r²SCAN": 2.76, "PBEsol": 3.03, "RPBE": 2.58}}, "along [33-2]": {"carried_in_r²SCAN_by": "Nb in place of Ir, with one Ir vacancy", "activation_energy_eV": {"r²SCAN": 3.81, "PBEsol": 4.2, "RPBE": 3.56}}, "segregation_energy_eV_negative_if_bound": {"r²SCAN": -0.09, "PBEsol": -0.11, "RPBE": -0.09}, "easiest_top_over_the_lowest_state_in_the_perfect_crystal_eV": {"r²SCAN": 2.67, "PBEsol": 2.91, "RPBE": 2.49}, "easiest_direction_less_the_perfect_crystal_eV": {"r²SCAN": -1.6, "PBEsol": -1.7, "RPBE": -1.52}, "agreement": "The methods agree on the sign. In r²SCAN, PBEsol and RPBE the activation energy is lower along the boundary. They span 0.18 eV, or 11% of the largest.", "with_the_segregation_energy_counted": {"about": "That difference plus the segregation energy is the change in the activation energy of the flux of Nb, while it's dilute and in equilibrium with the perfect crystal. A strongly bound one soon fills its sites, and then gains less.", "easiest_direction_less_the_perfect_crystal_eV": {"r²SCAN": -1.69, "PBEsol": -1.81, "RPBE": -1.61}, "agreement": "The methods agree on the sign. In r²SCAN, PBEsol and RPBE that flux has a lower activation energy along the boundary. They span 0.20 eV, or 11% of the largest."}, "log10_rates": {"about": "The common logarithm of (kT/h) exp(−E/kT), per second, with that activation energy as E. The prefactor is assumed, and entropies and correlation are left out, so it may be off by a few powers of ten.", "at_100_C": {"easiest direction": {"r²SCAN": -24.4, "PBEsol": -28.0, "RPBE": -22.0, "spread": 6.0}, "perfect crystal": {"r²SCAN": -46.0, "PBEsol": -50.9, "RPBE": -42.5, "spread": 8.4}}, "at_400_C": {"easiest direction": {"r²SCAN": -7.5, "PBEsol": -9.5, "RPBE": -6.2, "spread": 3.3}, "perfect crystal": {"r²SCAN": -19.5, "PBEsol": -22.2, "RPBE": -17.5, "spread": 4.7}}}}, "structures": {"of": "Nb in place of Ir, with one Ir vacancy, at the boundary, relaxed in r²SCAN", "cell_A": [[9.5158, -4.5086, 0.0], [0.0, 9.0173, 0.0], [0.0, 0.0, 25.7641]], "boundary_at_z_A": 12.88, "symbols": "Ir Ir Ir Ir Ir Ir Ir Ir Ir Ir Ir Ir Ir Ir Ir Ir Ir Ir Ir Ir Ir Ir Ir Ir Ir Ir Ir Ir Ir Ir Ir Ir Ir Ir Ir Ir Ir Ir Ir Ir Ir Ir Ir Ir Ir Ir Ir Ir Ir Ir Ir Ir Ir Ir Ir Ir Ir Ir Ir Ir Ir Ir Ir Ir Ir Ir Ir Ir Ir Ir Ir Ir Ir Ir Ir Ir Ir Ir Ir Ir Ir Ir Ir Ir Ir Ir Ir Ir Ir Ir Ir Ir Ir Ir Ir Ir Ir Ir Ir Ir Ir Ir Ir Ir Ir Ir Ir Ir Ir Ir Ir Ir Ir Ir Ir Ir Ir Ir Ir Ir Ir Ir Ir Ir Ir Ir Ir Ir Ir Ir Ir Ir Ir Ir Ir Ir Ir Ir Ir Ir Ir Ir Ir Ir Ir Ir Ir Ir Ir Ir Ir Ir Nb", "lowest_form_A": [[0.68, 2.23, 0.0], [2.04, 0.2, 1.29], [2.04, 0.2, 24.47], [2.04, 6.74, 0.0], [3.4, 4.71, 1.29], [3.4, 4.71, 24.47], [3.4, 2.23, 0.0], [4.76, 0.2, 1.29], [4.76, 0.2, 24.47], [4.76, 6.74, 0.0], [6.12, 4.71, 1.29], [6.12, 4.71, 24.47], [6.12, 2.23, 0.0], [7.48, 0.2, 1.29], [7.48, 0.2, 24.47], [7.48, 6.74, 0.0], [8.84, 4.71, 1.29], [8.84, 4.71, 24.47], [8.84, 2.23, 0.0], [10.2, 0.2, 1.29], [10.2, 0.2, 24.47], [2.04, 2.67, 2.35], [0.68, 0.62, 3.56], [3.39, 3.07, 4.7], [2.04, 1.03, 5.88], [2.04, 3.49, 7.05], [0.69, 1.45, 8.2], [3.37, 3.9, 9.38], [2.04, 1.86, 10.59], [3.44, 2.26, 12.89], [2.04, 1.87, 15.2], [3.37, 3.89, 16.41], [0.68, 1.44, 17.57], [2.04, 3.48, 18.73], [2.04, 1.02, 19.89], [3.4, 3.07, 21.07], [0.68, 0.62, 22.2], [2.04, 2.67, 23.42], [3.4, 7.18, 2.35], [2.04, 5.13, 3.56], [4.76, 7.58, 4.7], [3.4, 5.53, 5.88], [3.4, 7.99, 7.02], [2.04, 5.95, 8.21], [4.76, 8.42, 9.32], [3.39, 6.34, 10.56], [3.4, 8.81, 11.59], [4.74, 6.77, 12.89], [3.41, 8.82, 14.18], [3.38, 6.32, 15.21], [4.75, 8.39, 16.43], [2.04, 5.95, 17.54], [3.4, 7.99, 18.74], [3.4, 5.53, 19.89], [4.76, 7.58, 21.06], [2.04, 5.13, 22.2], [3.4, 7.18, 23.42], [4.76, 2.67, 2.34], [3.4, 0.62, 3.56], [6.11, 3.07, 4.7], [4.76, 1.03, 5.87], [4.76, 3.48, 7.02], [3.39, 1.45, 8.2], [6.11, 3.9, 9.34], [4.75, 1.85, 10.54], [4.75, 4.29, 11.61], [6.13, 2.28, 12.89], [4.72, 4.3, 14.17], [4.74, 1.87, 15.22], [6.11, 3.89, 16.43], [3.39, 1.44, 17.57], [4.75, 3.48, 18.73], [4.76, 1.02, 19.9], [6.11, 3.07, 21.05], [3.4, 0.62, 22.2], [4.76, 2.67, 23.42], [6.12, 7.18, 2.35], [4.76, 5.13, 3.56], [7.48, 7.58, 4.7], [6.12, 5.54, 5.87], [6.12, 7.99, 7.02], [4.75, 5.94, 8.2], [7.48, 8.4, 9.34], [6.12, 6.35, 10.55], [6.09, 8.81, 11.6], [7.46, 6.78, 12.89], [6.12, 8.82, 14.18], [6.11, 6.34, 15.22], [7.49, 8.4, 16.43], [4.76, 5.94, 17.56], [6.12, 7.99, 18.74], [6.12, 5.53, 19.89], [7.49, 7.58, 21.05], [4.76, 5.13, 22.2], [6.12, 7.18, 23.42], [7.48, 2.67, 2.35], [6.12, 0.62, 3.56], [8.84, 3.07, 4.7], [7.48, 1.02, 5.87], [7.48, 3.48, 7.02], [6.12, 1.44, 8.2], [8.83, 3.91, 9.32], [7.48, 1.84, 10.55], [7.5, 4.3, 11.6], [8.86, 2.26, 12.9], [7.48, 4.31, 14.18], [7.48, 1.84, 15.22], [8.84, 3.88, 16.43], [6.11, 1.42, 17.56], [7.48, 3.48, 18.74], [7.48, 1.02, 19.89], [8.84, 3.07, 21.06], [6.12, 0.62, 22.2], [7.48, 2.67, 23.42], [8.84, 7.18, 2.34], [7.48, 5.13, 3.56], [10.2, 7.58, 4.7], [8.84, 5.54, 5.87], [8.83, 7.99, 7.02], [7.48, 5.94, 8.2], [10.22, 8.41, 9.39], [8.84, 6.36, 10.54], [8.84, 8.8, 11.61], [10.16, 6.77, 12.89], [8.88, 8.81, 14.17], [8.86, 6.37, 15.22], [10.22, 8.4, 16.41], [7.48, 5.94, 17.56], [8.84, 7.99, 18.73], [8.84, 5.53, 19.9], [10.2, 7.58, 21.07], [7.48, 5.13, 22.2], [8.84, 7.18, 23.42], [10.2, 2.67, 2.35], [8.84, 0.62, 3.56], [11.55, 3.07, 4.7], [10.2, 1.02, 5.88], [10.19, 3.48, 7.02], [8.84, 1.43, 8.2], [11.56, 3.87, 9.33], [10.2, 1.83, 10.56], [10.19, 4.31, 11.58], [11.56, 2.34, 12.88], [10.19, 4.31, 14.18], [10.22, 1.81, 15.21], [11.56, 3.9, 16.42], [8.84, 1.44, 17.56], [10.2, 3.48, 18.74], [10.2, 1.02, 19.89], [11.56, 3.07, 21.06], [8.84, 0.62, 22.2], [10.2, 2.67, 23.42], [2.04, 4.33, 11.91]], "top_of_the_easiest_route_A": [[0.68, 2.23, 0.0], [2.04, 0.2, 1.29], [2.04, 0.2, 24.47], [2.04, 6.74, 0.0], [3.4, 4.71, 1.29], [3.4, 4.71, 24.47], [3.4, 2.23, 0.0], [4.76, 0.2, 1.29], [4.76, 0.2, 24.47], [4.76, 6.74, 0.0], [6.12, 4.71, 1.29], [6.12, 4.71, 24.47], [6.12, 2.23, 0.0], [7.48, 0.2, 1.29], [7.48, 0.2, 24.47], [7.48, 6.74, 0.0], [8.84, 4.71, 1.29], [8.84, 4.71, 24.47], [8.84, 2.23, 0.0], [10.2, 0.2, 1.29], [10.2, 0.2, 24.47], [2.04, 2.66, 2.34], [0.69, 0.61, 3.56], [3.4, 3.06, 4.7], [2.06, 1.0, 5.88], [2.06, 3.46, 7.02], [0.7, 1.41, 8.19], [3.41, 3.86, 9.34], [2.06, 1.81, 10.55], [3.45, 2.22, 12.9], [2.02, 4.34, 14.2], [2.0, 1.88, 15.2], [3.4, 3.9, 16.46], [0.66, 1.46, 17.56], [2.02, 3.51, 18.74], [2.02, 1.04, 19.89], [3.38, 3.09, 21.06], [0.68, 0.63, 22.2], [2.04, 2.68, 23.42], [3.4, 7.17, 2.34], [2.04, 5.12, 3.56], [4.77, 7.56, 4.7], [3.41, 5.52, 5.87], [3.42, 7.97, 7.03], [2.06, 5.92, 8.2], [4.8, 8.4, 9.35], [3.42, 6.32, 10.56], [3.43, 8.78, 11.62], [4.74, 6.78, 12.9], [3.41, 8.83, 14.2], [3.41, 6.38, 15.23], [4.76, 8.43, 16.42], [2.03, 5.95, 17.57], [3.39, 8.02, 18.74], [3.39, 5.55, 19.9], [4.75, 7.6, 21.07], [2.04, 5.14, 22.21], [3.4, 7.18, 23.42], [4.76, 2.66, 2.34], [3.4, 0.61, 3.56], [6.12, 3.06, 4.7], [4.77, 1.0, 5.87], [4.79, 3.46, 7.0], [3.42, 1.41, 8.2], [6.14, 3.86, 9.33], [4.78, 1.8, 10.56], [4.78, 4.24, 11.6], [4.74, 4.33, 14.17], [4.74, 1.85, 15.24], [6.1, 3.95, 16.44], [3.37, 1.44, 17.56], [4.74, 3.51, 18.75], [4.75, 1.04, 19.9], [6.11, 3.08, 21.07], [3.39, 0.63, 22.2], [4.75, 2.68, 23.42], [6.12, 7.18, 2.35], [4.76, 5.12, 3.56], [7.48, 7.57, 4.7], [6.13, 5.52, 5.87], [6.13, 7.97, 7.04], [4.77, 5.92, 8.2], [7.5, 8.37, 9.35], [6.12, 6.32, 10.56], [6.15, 8.77, 11.76], [7.44, 6.66, 12.83], [6.14, 11.26, 12.91], [6.11, 6.42, 15.2], [7.44, 8.44, 16.44], [4.74, 5.98, 17.58], [6.1, 8.02, 18.74], [6.11, 5.56, 19.9], [7.47, 7.59, 21.07], [4.75, 5.14, 22.2], [6.12, 7.18, 23.42], [7.48, 2.66, 2.35], [6.12, 0.61, 3.56], [8.85, 3.06, 4.7], [7.49, 1.01, 5.87], [7.49, 3.46, 7.02], [6.13, 1.41, 8.21], [8.85, 3.88, 9.31], [7.48, 1.8, 10.55], [7.53, 4.24, 11.59], [8.83, 2.21, 12.91], [7.46, 4.34, 14.17], [7.44, 1.94, 15.32], [8.81, 3.94, 16.43], [6.09, 1.48, 17.56], [7.47, 3.51, 18.75], [7.47, 1.04, 19.9], [8.83, 3.08, 21.07], [6.11, 0.63, 22.2], [7.48, 2.67, 23.43], [8.84, 7.17, 2.34], [7.48, 5.12, 3.56], [10.2, 7.56, 4.7], [8.85, 5.52, 5.87], [8.83, 7.96, 7.01], [7.49, 5.92, 8.19], [10.24, 8.36, 9.32], [8.86, 6.31, 10.54], [8.87, 8.74, 11.61], [10.19, 6.76, 12.87], [7.86, 8.95, 13.92], [8.79, 6.48, 15.16], [10.16, 8.43, 16.43], [7.46, 6.0, 17.58], [8.82, 8.02, 18.74], [8.83, 5.55, 19.9], [10.18, 7.6, 21.06], [7.47, 5.14, 22.21], [8.84, 7.18, 23.42], [10.2, 2.66, 2.35], [8.84, 0.61, 3.56], [11.57, 3.06, 4.7], [10.21, 1.0, 5.88], [10.21, 3.46, 7.02], [8.85, 1.41, 8.2], [11.58, 3.83, 9.33], [10.21, 1.81, 10.55], [10.22, 4.27, 11.59], [11.55, 2.27, 12.91], [10.18, 4.33, 14.18], [10.18, 1.83, 15.23], [11.53, 3.9, 16.43], [8.83, 1.47, 17.57], [10.18, 3.51, 18.74], [10.19, 1.04, 19.9], [11.56, 3.09, 21.06], [8.83, 0.63, 22.2], [10.2, 2.68, 23.42], [2.05, 4.27, 11.65]]}, "run_times": ["search for forms and paths on the learned potential PET-MAD, 13 runs (107 to 154 atoms): 2 to 2,290 s each on 8 vCPUs (AMD EPYC, Intel Xeon).", "search for forms and paths on the learned potential PET-MAD, 2 runs (153 to 155 atoms): 823 to 4,664 s each on 16 vCPUs (AMD EPYC, Intel Xeon).", "force constants on the learned potential PET-MAD, from which DFT's optimiser starts, 10 runs (153 to 154 atoms): 69 to 255 s each on 8 vCPUs (AMD EPYC, Intel Xeon).", "r²SCAN relaxations of forms, paths and saddles in the DFT code, 13 runs (153 to 154 atoms): 14 to 92 s each on one H100.", "r²SCAN single point, with a search for lower electronic states, in the DFT code, 25 runs (107 to 154 atoms): 43 to 98 s each on one H100.", "PBEsol stresses of the perfect crystal, for its lattice, in the DFT code (1 atoms): 5 s on 16 vCPUs (AMD EPYC).", "PBEsol single point, with a search for lower electronic states, in the DFT code, 7 runs (153 to 154 atoms): 26 to 35 s each on one H100.", "RPBE stresses of the perfect crystal, for its lattice, in the DFT code (1 atoms): 5 s on 16 vCPUs (AMD EPYC).", "RPBE single point, with a search for lower electronic states, in the DFT code, 7 runs (153 to 154 atoms): 25 to 42 s each on one H100.", "r²SCAN single point, with a search for lower electronic states, in the DFT code, 2 runs (108 to 154 atoms): 49 to 67 s each on one H200.", "PBEsol single point, with a search for lower electronic states, in the DFT code (154 atoms): 23 s on one H200.", "RPBE single point, with a search for lower electronic states, in the DFT code (154 atoms): 34 s on one H200.", "r²SCAN relaxations of forms, paths and saddles in the DFT code, 6 runs (107 to 108 atoms): 381 to 1,267 s each on 8 vCPUs (AMD EPYC 9755).", "PBEsol single point, with a search for lower electronic states, in the DFT code, 4 runs (107 to 108 atoms): 193 to 232 s each on 8 vCPUs (AMD EPYC, AMD EPYC 9755).", "RPBE single point, with a search for lower electronic states, in the DFT code, 4 runs (107 to 108 atoms): 254 to 329 s each on 8 vCPUs (AMD EPYC, AMD EPYC 9755)."]}